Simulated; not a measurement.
{"title": "Diffusion of Cl through Re, as an interstitial", "series": ["Cl in elemental metals, between the sites", "Light impurities in Re, between the sites"], "method": "Plane-wave PAW DFT in VASP 6.6.1, in a neutral periodic cell of the ideal crystal, of fixed size, with no spin–orbit coupling. The supercells have no spin, though PBEsol tested the guest's main structures for a moment. The learned potentials PET-OMat-S 1.0 and PET-MAD-S 1.6 proposed structures and shaped the optimiser's steps, and give none of the values. r²SCAN relaxed them with quicker settings: a coarse 2×2×2 k-mesh, a smearing of 0.2 eV, a cutoff of 400 eV, and softer PAW datasets, some with fewer semicore shells. Those also gave the guest's force constants, by central differences with the host held still. Its final energies are single points at 500 eV, with the recommended or harder datasets, on a 5×5×5 mesh in the coarse mesh's density (Harris's energy), extrapolated from a smearing of 0.1 eV to none. For those each structure was given any symmetry that it had within 0.1 Å, and stretched to those datasets' lattice, which was relaxed at 800 eV. r²SCAN+rVV10, PBEsol and RPBE gave single points at those structures on the coarse mesh, stretched to each one's own lattice (for r²SCAN+rVV10 only to first order, by the pressure), and take r²SCAN's correction for the mesh and its force constants. Each relaxed its own gases and elements.", "search": "Between them the potentials found 9 forms and tried 71 paths. r²SCAN's runs on those that could matter numbered 16 for single points, 1 for relaxations and 5 for searches for saddles. Each new saddle that converged was followed down to its ends. Twenty random cases were searched again, harder and from another seed but with the same potentials. They gave no path that was over 0.02 eV (1%) lower. The guest may push out a host atom that stays near, but the crystal has no other defect. In a real film, grain boundaries are often much faster than the lattice.", "definitions": "A migration barrier is the highest saddle of the lowest path found on which the guest can travel without end in those directions, over its lowest form. Directions are on the conventional cell's three axes. The diffusivity is a lone interstitial's, from harmonic transition-state theory for each hop found, summed over the crystal's network of them. It counts only the guest's own vibrations, and leaves out the host's, tunnelling, recrossing, expansion, melting and changes of phase. The theory fails where a barrier is under a few kT, and an error of 0.1 eV is 0.75 decades at 400 °C. The activation energy and D₀ are those of the tangent to ln D against 1/kT. The permeability is the interstitials' steady flux times a film's thickness, with 1 bar of each named gas on one side and no guest on the other. It assumes a dilute solution, surfaces in equilibrium with the gases, and that no compound of the guest forms, so under a reactive gas it's only a coefficient, to be scaled down to the guest's real activity. A relaxation volume is the defect's swelling of the crystal at a fixed shape: the rise in the cell's pressure times its volume, over the bulk modulus for an even scaling of the perfect crystal. A free crystal's can differ much where the crystal is anisotropic or its atoms shift under pressure, and a small one even in sign. The strain energy is roughly what the even swelling would release, and hasn't been taken off.", "known_errors": "We found no sound measurement for this sort of guest and host, so these values are unchecked. In tests, a still finer mesh moved barriers by up to 0.04 eV (3%) in eight cases, harder datasets at 600 eV by up to 0.01 eV (1%) in six, and a self-consistent density by as much in five. The fine mesh's own correction can be 0.2 eV (about 10%), so the path that the coarse one chose may not be quite the lowest. The cell's size wasn't tested. Relaxation volumes come from the coarse mesh, and were up to 12% off for five interstitials, and probably about 20% for copper's vacancy, though one doubtful test gave 50%. A hop that seemed to lie well under the highest had only one single point, which can miss its top.", "doubts": ["Some of these results are doubtful; see the notes after them."], "host": {"name": "Re", "structure": "hexagonal close-packed", "space_group": "P6_3/mmc (194)", "r²SCAN lattice constants, Å": [2.765, 2.765, 4.474], "r²SCAN bulk modulus, under a uniform stretch with no relaxation, GPa": 389, "supercell": "96 sites, about 11 Å or more from their images"}, "traps": "In r²SCAN, a vacancy binds this guest by 5.33 eV. With vacancies in equilibrium, r²SCAN has only about 10^-17 of the guests as interstitials at 400 °C. So a measured diffusivity would be that much lower, unless the guest moves faster with vacancies, which wasn't calculated. Such traps lower the effective diffusivity, but not the steady permeation by interstitials.", "values": {"migration barrier within the (0 0 1) plane, eV": {"static": {"r²SCAN": 0.72, "r²SCAN+rVV10": 0.68, "PBEsol": 0.56, "RPBE": 0.67}, "with zero-point energies": {"r²SCAN": 0.68, "r²SCAN+rVV10": 0.64, "PBEsol": 0.52, "RPBE": 0.63}}, "migration barrier in all three dimensions, eV": {"static": {"r²SCAN": 1.07, "r²SCAN+rVV10": 1.09, "PBEsol": 1.14, "RPBE": 1.08}, "with zero-point energies": {"r²SCAN": 1.05, "r²SCAN+rVV10": 1.06, "PBEsol": 1.11, "RPBE": 1.05}}, "agreement": "r²SCAN, r²SCAN+rVV10, PBEsol and RPBE put the lowest static barrier from 0.56 to 0.72 eV, a spread of 22% of r²SCAN's value.", "diffusivity in the fastest direction": {"direction, in r²SCAN at 400 °C": "within the (0 0 1) plane", "log₁₀ D, with D in m²/s": {"100 °C": {"r²SCAN": -15.9, "r²SCAN+rVV10": -15.4, "PBEsol": -13.6, "RPBE": -15.4}, "400 °C": {"r²SCAN": -11.7, "r²SCAN+rVV10": -11.4, "PBEsol": -10.4, "RPBE": -11.4}, "800 °C": {"r²SCAN": -9.7, "r²SCAN+rVV10": -9.5, "PBEsol": -8.9, "RPBE": -9.5}}, "activation energy at 400 °C, eV": {"r²SCAN": 0.7, "r²SCAN+rVV10": 0.67, "PBEsol": 0.53, "RPBE": 0.66}, "log₁₀ D₀ at 400 °C, with D₀ in m²/s": {"r²SCAN": -6.4, "r²SCAN+rVV10": -6.4, "PBEsol": -6.4, "RPBE": -6.4}}, "diffusivity in the slowest direction": {"direction, in r²SCAN at 400 °C": "along [0 0 1]", "log₁₀ D, with D in m²/s": {"100 °C": {"r²SCAN": -20.6, "r²SCAN+rVV10": -20.9, "PBEsol": -21.5, "RPBE": -20.7}, "400 °C": {"r²SCAN": -14.2, "r²SCAN+rVV10": -14.3, "PBEsol": -14.7, "RPBE": -14.2}, "800 °C": {"r²SCAN": -11.2, "r²SCAN+rVV10": -11.3, "PBEsol": -11.5, "RPBE": -11.2}}, "activation energy at 400 °C, eV": {"r²SCAN": 1.07, "r²SCAN+rVV10": 1.09, "PBEsol": 1.14, "RPBE": 1.07}, "log₁₀ D₀ at 400 °C, with D₀ in m²/s": {"r²SCAN": -6.2, "r²SCAN+rVV10": -6.2, "PBEsol": -6.2, "RPBE": -6.2}}, "log₁₀ of the permeability in the fastest direction, in atoms m⁻¹ s⁻¹": {"under Cl₂": {"100 °C": {"r²SCAN": -76.7, "r²SCAN+rVV10": -75.3, "PBEsol": -73.3, "RPBE": -80.4}, "400 °C": {"r²SCAN": -34.8, "r²SCAN+rVV10": -34.0, "PBEsol": -32.9, "RPBE": -36.9}, "800 °C": {"r²SCAN": -15.3, "r²SCAN+rVV10": -14.8, "PBEsol": -14.1, "RPBE": -16.6}}, "under HCl and H₂": {"100 °C": {"r²SCAN": -90.0, "r²SCAN+rVV10": -88.5, "PBEsol": -86.1, "RPBE": -92.9}, "400 °C": {"r²SCAN": -42.3, "r²SCAN+rVV10": -41.5, "PBEsol": -40.2, "RPBE": -43.9}, "800 °C": {"r²SCAN": -20.2, "r²SCAN+rVV10": -19.6, "PBEsol": -18.8, "RPBE": -21.2}}}}, "the lowest form, in r²SCAN": {"form": "The guest lies 1.54 Å from the nearest site, which is one of Re.", "guest's nearest atoms' distances, Å": {"Re": [2.15, 2.16, 2.16, 2.16]}, "guest's Bader charge, e": -0.73, "guest's Bader volume, Å³": 11.7, "quanta of the guest's vibrations, meV": [57, 57, 67], "relaxation volume, Å³": 20.5, "strain energy of the fixed cell, eV": 0.36, "atoms around the guest (x y z from it, Å)": "Re 0.00 0.00 -2.15; Re 1.67 -0.96 0.97; Re -1.67 -0.96 0.97; Re 0.00 1.93 0.97; Re 0.00 0.00 3.02; Re 2.77 -0.02 -1.54; Re -2.77 -0.02 -1.54; Re -1.37 2.41 -1.54; Re 1.37 2.41 -1.54; Re 1.40 -2.39 -1.54; Re -1.40 -2.39 -1.54; Re 2.79 1.61 0.66; Re -2.79 1.61 0.66; Re 0.00 -3.22 0.66"}, "the highest saddle for travel within the (0 0 1) plane, in r²SCAN": {"on a hop in which": "the guest moves 0.66 Å", "form": "The guest lies 1.66 Å from the nearest site, which is one of Re.", "guest's nearest atoms' distances, Å": {"Re": [2.18, 2.19, 2.22, 2.26, 2.31, 2.38]}, "guest's Bader charge, e": -0.93, "guest's Bader volume, Å³": 11.4, "quanta of the guest's vibrations across the path, meV": [46, 56], "relaxation volume, Å³": 18.0, "strain energy of the fixed cell, eV": 0.28, "atoms around the guest (x y z from it, Å)": "Re -1.22 -1.16 -1.38; Re -1.18 1.06 1.52; Re 0.44 1.83 -1.18; Re 0.41 -1.78 1.33; Re 1.84 -0.87 -1.10; Re 1.82 0.86 1.28; Re -2.39 1.57 -1.06; Re -2.40 -1.61 1.23; Re 0.39 -3.27 -1.04"}, "the highest saddle for travel in all three dimensions, in r²SCAN": {"on a hop in which": "the guest moves 1.4 Å", "form": "The guest lies 1.54 Å from the nearest site, which is one of Re.", "guest's nearest atoms' distances, Å": {"Re": [2.13, 2.13, 2.15, 2.41, 2.41]}, "guest's Bader charge, e": -0.77, "guest's Bader volume, Å³": 12.0, "quanta of the guest's vibrations across the path, meV": [60, 64], "relaxation volume, Å³": 21.7, "strain energy of the fixed cell, eV": 0.4, "atoms around the guest (x y z from it, Å)": "Re 1.87 -0.98 0.29; Re -1.87 -0.98 -0.29; Re 0.00 2.15 0.00; Re -0.02 0.12 -2.40; Re 0.02 0.12 2.40; Re 0.00 -3.12 0.00; Re 2.78 1.70 -0.02; Re -2.78 1.70 0.02; Re 1.40 -2.28 -2.21; Re -1.40 -2.28 2.21"}, "path": {"about": "These hops can be repeated without end, with any steps between forms that differ by under 0.35 Å, which are taken to have no barrier and aren't listed. Energies here are r²SCAN's with the quicker settings, which can be 0.1 eV or more off, over form A, which is the lowest. A form with no energy wasn't fully relaxed in DFT, and its shape may be a learned potential's.", "forms": {"A": {"energy, eV": 0.0, "form": "The guest lies 1.54 Å from the nearest site, which is one of Re.", "guest's nearest atoms' distances, Å": {"Re": [2.15, 2.16, 2.16, 2.16]}}, "B": {"energy, eV": null, "form": "The guest lies 1.64 Å from the nearest site, which is one of Re.", "guest's nearest atoms' distances, Å": {"Re": [2.15, 2.16, 2.18, 2.43, 2.44, 2.46, 2.66]}}, "C": {"energy, eV": null, "form": "The guest lies 1.92 Å from the nearest site, which is one of Re.", "guest's nearest atoms' distances, Å": {"Re": [2.21, 2.22, 2.22, 2.24, 2.24, 2.24]}}}, "hops": [{"from": "A", "to": "B", "in which": "the guest moves 1.02 Å", "top, eV": 0.7}, {"from": "B", "to": "C", "in which": "the guest moves 0.66 Å", "top, eV": 0.76}, {"from": "C", "to": "B", "in which": "the guest moves 0.66 Å", "top, eV": 0.76}, {"from": "B", "to": "A", "in which": "the guest moves 1.02 Å", "top, eV": 0.7}]}, "notes_on_the_results": {"doubts": ["The fixed cell holds 0.36 eV of strain with the lowest interstitial, and in a larger one its energy would probably be lower by half of that or more.", "The fixed cell holds 0.28 eV of strain with the highest saddle, and in a larger one its energy would probably be lower by half of that or more.", "The fixed cell holds 0.40 eV of strain with the highest saddle of a further direction, and in a larger one its energy would probably be lower by half of that or more."]}, "run_times": ["a perfect crystal, relaxed in r²SCAN in VASP, 3 runs (2 atoms): 370 to 616 s each on 32 vCPUs (AMD EPYC).", "a perfect crystal, relaxed in PBEsol in VASP, 2 runs (2 atoms): 94 to 211 s each on 32 vCPUs (AMD EPYC, Intel Xeon).", "a perfect crystal, relaxed in RPBE in VASP, 2 runs (2 atoms): 119 to 261 s each on 32 vCPUs (AMD EPYC).", "a perfect crystal, relaxed in r²SCAN+rVV10 in VASP, 2 runs (2 atoms): 210 to 785 s each on 32 vCPUs (AMD EPYC).", "a reference gas, relaxed in r²SCAN in VASP, with its vibrations, 3 runs (2 atoms): 197 to 272 s each on 16 vCPUs (AMD EPYC).", "a reference gas, relaxed in PBEsol in VASP, with its vibrations, 3 runs (2 atoms): 118 to 195 s each on 16 vCPUs (AMD EPYC).", "a reference gas, relaxed in RPBE in VASP, with its vibrations, 3 runs (2 atoms): 90 to 118 s each on 16 vCPUs (AMD EPYC).", "a reference gas, relaxed in r²SCAN+rVV10 in VASP, with its vibrations, 3 runs (2 atoms): 550 to 918 s each on 16 vCPUs (AMD EPYC).", "single points in r²SCAN and r²SCAN+rVV10 in VASP, with Bader charges by critic2, and r²SCAN's levels on the fine mesh, 5 runs (96 to 97 atoms): 6,155 to 15,422 s each on 32 vCPUs (AMD EPYC, Intel Xeon).", "a PBEsol single point in VASP, on the coarse mesh, 5 runs (96 to 97 atoms): 847 to 1,444 s each on 16 vCPUs (AMD EPYC, Intel Xeon).", "a RPBE single point in VASP, on the coarse mesh, 5 runs (96 to 97 atoms): 978 to 1,549 s each on 16 vCPUs (AMD EPYC, Intel Xeon).", "a search for forms and paths with the learned potential PET-OMat-S 1.0, which only proposes structures (97 atoms): 440 s on 8 vCPUs (AMD EPYC).", "a search for forms and paths with the learned potential PET-MAD-S 1.6, which only proposes structures (97 atoms): 859 s on 8 vCPUs (AMD EPYC).", "the choice of the next runs, with any further paths from the learned potential PET-OMat-S 1.0, 7 runs: 2 to 51 s each on 4 vCPUs (AMD EPYC, Intel Xeon).", "a r²SCAN single point in VASP, to screen a proposed structure, 16 runs (97 atoms): 2,045 to 5,752 s each on 16 vCPUs (AMD EPYC, Intel Xeon).", "a r²SCAN relaxation in VASP, with the guest's force constants (97 atoms): 3,574 s on 32 vCPUs (AMD EPYC).", "a r²SCAN search for a saddle in VASP, with the guest's force constants and a descent to its ends, 4 runs (97 atoms): 5,220 to 26,116 s each on 32 vCPUs (AMD EPYC, Intel Xeon).", "a r²SCAN search for a saddle in VASP, from an elastic band, with the guest's force constants and a descent to its ends (97 atoms): 43,444 s on 32 vCPUs (Intel Xeon).", "PBEsol single points in VASP, with and without spin, 2 runs (97 atoms): 3,353 to 6,232 s each on 16 vCPUs (AMD EPYC, Intel Xeon)."]}